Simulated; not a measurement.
{"formula": "BaAu2Ga5", "space_group": "Immm", "property": "Bader charges", "method": {"name": "r²SCAN, with Bader's analysis of the density", "program": "our DFT code", "known_error": "In our tests on over 100 crystals, our DFT code's and VASP's mean charges of an element differed by 0.01 e in the median, and by about 0.3 e at most, in perchlorates, where our DFT code's match a calculation with all the electrons."}, "notes": ["A Bader charge is not an oxidation state: in a salt it's usually smaller, and in an alloy it also counts how the atoms share the space.", "Our own script averages the atoms' charges, and gives any maximum of the density on a bond between two like atoms of a non-metal or metalloid to those atoms.", "Electrons between the atoms, as in an electride, count as an atom's unless the density has a maximum there.", "The values leave out spin–orbit coupling."], "structure": {"cell": {"a": 4.443, "b": 7.266, "c": 10.323}, "sites": [["Ba", "2a", 0, 0, 0], ["Au", "4j", 0.5, 0, 0.2579], ["Ga", "2d", 0.5, 0, 0.5], ["Ga", "8l", 0, 0.1861, 0.361]], "relaxed_in": "r²SCAN", "starting_structure": "a guess, made by putting other elements into a known structure and scaling its cell"}, "values": {"mean_charges_e": {"Ba": 1.29, "Au": -1.09, "Ga": 0.18}, "mean_basin_volumes_Å3": {"Ba": 25.9, "Au": 25.5, "Ga": 18.0}}, "ground_state": {"method": "r²SCAN", "program": "our DFT code", "energy_above_hull_meV_per_atom": 52, "magnetic_order": "none"}, "run_times": {"this_property": ["Our DFT code, r²SCAN single point with Bader charges (8 atoms, 576 k-points): 42 s on 4 vCPUs (Intel Xeon)."]}}